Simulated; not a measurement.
{"formula": "Np2ONS", "space_group": "P3m1", "property": "orbital make-up of the electronic states", "method": {"name": "r²SCAN, with Löwdin's projections of the states", "program": "our DFT code", "known_error": "In our tests on 61 crystals, our DFT code and VASP agreed within 0.05 eV on a centre and 1 point on a share nine times in ten, but another choice of orbitals often changes a share by 10 to 60% of itself, and typically moves a centre by 0.1 eV, or by 0.3 for an early metal's d and 0.7 for a metal's p."}, "notes": ["Our DFT code projects the states on free atoms' orbitals, made orthogonal by Löwdin's method, and our own script averages over energy, so counts and shares are approximate.", "A shell's centre is the mean energy of the middle 80% of its filled states, over all its element's atoms, and its marks are the means around their 10% and 90% points. Its count includes its share of the bonds, so a formally empty shell has one too.", "What a shell has below the lowest energy that is counted, as in the 2s bands of N, O and F, is left out, so its count can be short.", "Energies are from the valence-band top, and states are counted down to −12 eV. A shell may have gaps between its marks, so its centre is a mean and needn't be a level. Weight in a distant band can pull a mark far out, and the centre too.", "In reality the 5f states of Np are much changed by spin–orbit coupling and by correlation, which are left out, so their figures are only a rough guide.", "The shares of the highest filled and the lowest empty state are means over any states that are degenerate with them. Those within 0.3 eV can differ, since a flatter band nearby can outweigh that state.", "The rest of the states lies in shells that aren't named, such as most elements' outer s, or in no orbital, as between the atoms. Most metals' empty p shells aren't projected on, so their neighbours' counts and shares take in part of that weight.", "The d shell of Np is wide enough to take in part of the neighbours' states, so its weight in the filled states can be too high.", "The remaining notes are on the crystal's structure and ground state.", "A partly filled 5f shell has several states in r²SCAN, and a calculation can end in one that is up to 0.1 eV per atom above the lowest, with another gap and another ranking of the magnetic orders.", "The ground state's moments on neptunium are the spins alone, without the orbital moments that spin–orbit coupling brings. The real moments on neptunium, and their order, may be quite different, or they may vanish.", "r²SCAN puts the filled 5f levels of neptunium too high and the empty ones too low, so the real gap may be much wider than r²SCAN's.", "The ground state's two gaps alone don't show whether spin–orbit coupling has inverted the bands.", "With spin–orbit coupling a gap in r²SCAN is usually too narrow, unless the bands are inverted, so it needn't be nearer the real one than the gap without.", "r²SCAN can choose the wrong magnetic order, or give one to a crystal that really has none."], "values": {"filled_shells": {"Np 6d": {"electrons_per_atom": 1.5, "centre_eV": -4.24, "lower_mark_eV": -5.8, "upper_mark_eV": -1.9}, "Np 5f": {"electrons_per_atom": 4.0, "centre_eV": -0.88, "lower_mark_eV": -3.4, "upper_mark_eV": -0.1}, "O 2p": {"electrons_per_atom": 4.6, "centre_eV": -5.08, "lower_mark_eV": -6.0, "upper_mark_eV": -3.4}, "N 2p": {"electrons_per_atom": 3.8, "centre_eV": -3.31, "lower_mark_eV": -4.6, "upper_mark_eV": -2.3}, "S 3p": {"electrons_per_atom": 4.5, "centre_eV": -3.67, "lower_mark_eV": -5.1, "upper_mark_eV": -2.6}}, "shares_within_0.3_eV_of_the_valence_band_top_percent": {"Np 5f": 94, "Np 6d": 2, "O 2p": 2, "S 3p": 1, "the rest": 1}, "shares_within_0.3_eV_of_the_conduction_band_bottom_percent": {"Np 5f": 92, "Np 6d": 4, "S 3p": 1, "O 2p": 1, "N 2p": 1, "the rest": 1}, "shares_of_the_highest_filled_state_percent": {"Np 5f": 93, "O 2p": 3, "S 3p": 2, "Np 6d": 2}, "shares_of_the_lowest_empty_state_percent": {"Np 5f": 90, "Np 6d": 7, "N 2p": 2, "O 2p": 1}, "other_spins_edge_below_the_valence_band_top_eV": 2.06, "other_spins_edge_above_the_conduction_band_bottom_eV": 0.36, "top_and_bottom_have_opposite_spins": false}, "structure": {"cell": {"a": 3.894, "c": 6.658}, "sites": [["Np", "1a", 0, 0, 0], ["Np", "1b", "1/3", "2/3", 0.4307], ["O", "1a", 0, 0, 0.343], ["N", "1b", "1/3", "2/3", 0.0849], ["S", "1c", "2/3", "1/3", 0.7095]], "relaxed_in": "r²SCAN", "starting_structure": "a guess, made by putting other elements into another crystal's structure, and relaxing or resizing it with learned potentials"}, "ground_state": {"method": "r²SCAN", "program": "our DFT code", "energy_above_hull_meV_per_atom": 0, "magnetic_order": "ferromagnetic"}, "run_times": {"this_property": ["Our DFT code, r²SCAN single point with density of states (5 atoms, 405 k-points, 2,601-point k-mesh for the density of states, spin-polarised): 28 s on 16 vCPUs (AMD EPYC)."]}}